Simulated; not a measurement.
{"material": "P2₁/m Ta₂Se₃(10-1) on P2₁/m TiS₃(001)", "family": "metals on semiconductors and insulators", "design": {"substrate": "TiS3", "film": "Ta2Se3", "fit": 1}, "method": "One abrupt interface between two stoichiometric slabs in vacuum, at 0 K, with the film strained to the substrate. Indices are on the axes of each space group's standard setting. Each crystal was relaxed beforehand in r²SCAN+rVV10 in VASP. The learned potential PET-MAD ranked its faces and endings, and with D3 chose the arrangement, and but for magnetic metals and some other magnets set the film's thinning and inner displacements and each slab's far face, which DFT holds as they are. r²SCAN+rVV10 in our DFT code (PAW, 480 eV, dipole correction) relaxed up to 6 Å on each side of the interface, and the same atoms of each slab alone, for up to three pairs of endings. The values are those of the pair with the highest work of separation less the cost of its two cuts, which is the potential's less what the bare slabs gain in DFT. Band edges are those of the unstrained bulk crystals in HSE06, plus any spin–orbit shift from r²SCAN in VASP, lined up by the atoms' potentials in each slab's middle, and followed to the interface along any field there.", "check_against_measurements": {"summary": "The barriers were compared with published measurements on 249 pairs, whatever face was measured and with a pair's two barriers related by its measured gap, and were 0.45 eV off for electrons and 0.53 for holes (root mean square), with the largest misses on wide gaps. Their differences between two substrates under one metal beat predicting none, though for electrons only narrowly without the gaps of over 5 eV, but those between two metals on one substrate didn't: they were 0.44 eV off against 0.38, though 70% of those measured at 0.2 eV or more had the right sign. The works were compared with those of 62 pairs, mostly from liquid drops on ceramics or glass and then raised by 28% (the median by which the solid metals' calculated surface energies exceed their liquids' measured surface tensions), and were 0.76 J/m² too high on average, most of all on nitrides, SiC and diamond, and their differences were worse than predicting none (1.04 against 0.54 J/m²). The dipole is unchecked. Where two metals' barriers were calculated to differ by 0.65 eV or more, the measured difference was typically a third of that, so a ranking of metals is the calculation's, and may not hold in real contacts. The 25 electron barriers that were calculated at 0.6 eV or less, with 1.5 eV or more for holes, were 0.5 eV too low on average. About a fifth of the library was added after this comparison: most of its magnets, ordered alloys and semimetals, every crystal of over 24 atoms, and those with Pr, Nd or a noble gas. Eleven electron barriers with those metals, seven of them Cr's, were then 0.77 eV off, or 0.43 without Cr on BN, which was 2.2 eV too low. Three more were stopped unfinished.", "properties": {"electron barrier": {"bar": "missed, with an error in a change of substrate of 0.63 eV, against a bar of 0.40 and 1.31 for predicting no change", "least_change_taken_as_resolved": "0.65 eV"}, "hole barrier": {"bar": "missed, with an error in a change of substrate of 0.80 eV, against a bar of 0.40 and 1.71 for predicting no change", "least_change_taken_as_resolved": "0.8 eV"}}, "failed": {"a barrier's change between two metals on one substrate": "an error of 0.44 eV, against a bar of 0.40 and 0.38 for predicting no change", "work of separation": "an error in a change of 1.04 J/m², against a bar of 0.45 and 0.54 for predicting no change"}}, "known_limit": "Against measurements of liquid metals on crystals with a gap, this method's works of separation did worse than predicting no change. They are those of ideal, clean faces, and can be many times the measured ones, above all on diamond, SiC and nitrides.", "warnings": ["Nothing tests how far the two crystals would react in time, or whether this interface could be grown. Other faces, endings or oxygen contents can give very different values."], "caution": "Some of these results are doubtful; see the notes after them.", "substrate": {"formula": "TiS3", "space_group": "P2_1/m", "lattice_lengths_A": [4.988, 3.403, 8.81], "face": "(001)", "cells_in_the_ending": 1, "outer_planes_before_relaxing": "S₂, Ti at 1.5 Å, S at 2.4 Å", "on_the_relaxed_bare_face": "each element's outermost atom lies at a depth of 0.0 Å for S and 1.5 Å for Ti", "hse06_gap_eV": 1.09, "r2scan_rvv10_gap_without_spin_orbit_coupling_eV": 0.49, "spin_orbit_coupling_included": false, "bare_ionisation_energy_eV": 5.85, "bare_electron_affinity_eV": 4.76}, "film": {"formula": "Ta2Se3", "space_group": "P2_1/m", "lattice_lengths_A": [6.552, 3.415, 9.216], "face": "(10-1)", "cells_in_the_ending": 1, "outer_planes_before_relaxing": "Se₂, Se at 0.5 Å, Ta at 0.8 Å, Ta₂ at 1.8 Å", "on_the_relaxed_bare_face": "each element's outermost atom lies at a depth of 0.0 Å for Se and 1.0 Å for Ta", "note": "The lattice lengths are the unstrained crystal's, and the bare levels the strained film's.", "bare_work_function_eV": 4.65}, "fit": "1 cell of Ta₂Se₃(10-1) on 2 of TiS₃(001), with [010] along [010], in 33.9 Å² and 68 atoms; the film is strained by +0.6% and −0.4% in the plane and +0.0% along its normal", "values": {"electron_barrier_eV": 0.29, "hole_barrier_eV": 0.79, "work_of_separation_J_per_m2": 0.35, "shortest_distance_across_A": 3.13, "interface_dipole_eV": -0.41}, "standard_errors": {"electron_barrier_eV": 0.2, "hole_barrier_eV": 0.2, "interface_dipole_eV": 0.2}, "definitions": {"electron_barrier_eV": "The substrate's conduction edge less the Fermi level.", "hole_barrier_eV": "The Fermi level less the substrate's valence edge.", "work_of_separation_J_per_m2": "The energy to part the interface into two relaxed slabs, with the film still strained.", "shortest_distance_across_A": "The shortest distance between an atom of the substrate and one of the film.", "interface_dipole_eV": "How far joining raises the film's levels against the substrate's, from where a common vacuum level puts them.", "standard_errors": "Rough allowances for tied endings, a field in a slab, charge in r²SCAN's bands or a semimetal's gap on the k-mesh. They aren't statistical, and leave out the method's own error."}, "search": ["the learned potential PET-MAD, with D3's dispersion, relaxed 32 placings, and has a work of separation of 0.43 J/m² for this one", "TiS₃ ends, before relaxing and in one cell of its face, in S₂, Ti at 1.5 Å, S at 2.4 Å", "Ta₂Se₃ ends, before relaxing and in one cell of its face, in Se₂, Se at 0.5 Å, Ta at 0.8 Å, Ta₂ at 1.8 Å"], "other_endings": [], "bonding": "shortest distance across 3.13 Å (Se–S, the film's atom first); contacts within 1.17 times their covalent radii and 0.7 Å of both atoms' shortest: none", "structure": {"cell_A": [[3.403, 0.0, 0.0], [0.0, 9.976, 0.0], [0.0, 0.0, 50.4]], "symbols": "S S Ti S S Ti S S S S Ti S S Ti S S S S Ti S S Ti S S S S Ti S S Ti S S S S Ti S S Ti S S S S Ti S S Ti S S Se Se Se Ta Ta Ta Ta Se Se Se Se Se Se Ta Ta Ta Ta Se Se Se", "substrate_atoms": 48, "positions_from_the_learned_potential_A": [[0.86, 4.88, 7.55], [0.84, 1.92, 7.55], [2.55, 0.9, 9.05], [2.55, 3.4, 9.95], [0.85, 0.9, 10.81], [0.85, 3.39, 11.7], [2.55, 2.37, 13.19], [2.55, 4.4, 13.22], [0.85, 1.03, 16.26], [0.85, 3.06, 16.28], [2.55, 2.03, 17.77], [2.55, 4.53, 18.67], [0.85, 2.03, 19.54], [0.85, 4.53, 20.44], [2.55, 3.51, 21.93], [2.55, 0.55, 21.96], [0.85, 2.17, 24.99], [0.85, 4.2, 25.02], [2.55, 3.17, 26.51], [2.56, 0.7, 27.47], [0.85, 3.16, 28.29], [0.86, 0.75, 29.24], [2.56, 4.63, 30.56], [2.57, 1.67, 31.02], [0.86, 9.86, 7.55], [0.84, 6.91, 7.55], [2.55, 5.89, 9.05], [2.55, 8.39, 9.95], [0.85, 5.89, 10.81], [0.85, 8.38, 11.7], [2.55, 7.36, 13.19], [2.55, 9.39, 13.22], [0.85, 6.02, 16.26], [0.85, 8.05, 16.28], [2.55, 7.02, 17.77], [2.55, 9.52, 18.67], [0.85, 7.02, 19.54], [0.85, 9.52, 20.44], [2.55, 8.49, 21.93], [2.55, 5.53, 21.96], [0.85, 7.16, 24.99], [0.85, 9.18, 25.02], [2.55, 8.16, 26.51], [2.55, 5.66, 27.33], [0.85, 8.18, 28.27], [0.85, 5.64, 29.07], [2.56, 9.63, 30.64], [2.54, 6.66, 30.5], [2.59, 6.12, 42.72], [0.89, 2.86, 42.85], [2.59, 9.83, 42.42], [0.89, 7.99, 41.91], [0.89, 4.76, 41.15], [2.59, 2.26, 41.03], [2.59, 9.01, 39.88], [0.89, 7.08, 39.57], [2.59, 4.16, 39.36], [0.89, 1.04, 39.26], [2.59, 8.91, 36.96], [0.89, 5.69, 36.84], [2.59, 2.77, 36.49], [0.89, 0.89, 36.19], [0.89, 7.66, 35.27], [2.59, 5.09, 35.05], [2.59, 1.89, 34.08], [0.89, 9.96, 33.76], [2.59, 7.06, 33.47], [0.89, 3.85, 33.41]], "relaxed_positions_A": [[0.86, 4.88, 7.55], [0.84, 1.92, 7.55], [2.55, 0.9, 9.05], [2.55, 3.4, 9.95], [0.85, 0.9, 10.81], [0.85, 3.39, 11.7], [2.55, 2.37, 13.19], [2.55, 4.4, 13.22], [0.85, 1.03, 16.26], [0.85, 3.06, 16.28], [2.55, 2.03, 17.77], [2.55, 4.53, 18.67], [0.85, 2.03, 19.54], [0.85, 4.53, 20.44], [2.55, 3.51, 21.93], [2.55, 0.55, 21.96], [0.85, 2.17, 24.99], [0.85, 4.2, 25.02], [2.55, 3.17, 26.51], [2.55, 0.68, 27.44], [0.85, 3.15, 28.29], [0.85, 0.69, 29.22], [2.56, 4.64, 30.62], [2.56, 1.67, 30.82], [0.86, 9.86, 7.55], [0.84, 6.91, 7.55], [2.55, 5.89, 9.05], [2.55, 8.39, 9.95], [0.85, 5.89, 10.81], [0.85, 8.38, 11.7], [2.55, 7.36, 13.19], [2.55, 9.39, 13.22], [0.85, 6.02, 16.26], [0.85, 8.05, 16.28], [2.55, 7.02, 17.77], [2.55, 9.52, 18.67], [0.85, 7.02, 19.54], [0.85, 9.52, 20.44], [2.55, 8.49, 21.93], [2.55, 5.53, 21.96], [0.85, 7.16, 24.99], [0.85, 9.18, 25.02], [2.55, 8.16, 26.51], [2.55, 5.66, 27.35], [0.85, 8.17, 28.27], [0.85, 5.64, 29.11], [2.55, 9.61, 30.68], [2.55, 6.68, 30.53], [2.59, 6.15, 43.0], [0.88, 2.89, 43.13], [2.58, 9.86, 42.7], [0.88, 8.02, 42.19], [0.88, 4.79, 41.42], [2.58, 2.29, 41.31], [2.59, 9.04, 40.16], [0.88, 7.11, 39.85], [2.58, 4.19, 39.64], [0.88, 1.07, 39.54], [2.58, 8.94, 37.19], [0.88, 5.76, 37.07], [2.58, 2.82, 36.83], [0.88, 0.93, 36.46], [0.88, 7.7, 35.45], [2.58, 5.15, 35.28], [2.58, 1.97, 34.43], [0.88, 10.06, 33.96], [2.59, 7.08, 33.63], [0.88, 3.86, 33.63]], "largest_force_eV_per_A": 0.023}, "notes_on_the_results": {"warnings": ["The Fermi level has reached r²SCAN's own conduction band, whose carriers hold it back, so the barriers are less sure. The edges are read just behind the relaxed atoms."]}, "run_times": ["structure search with the learned potential PET-MAD and D3 (68 atoms): 165 s on 16 vCPUs (AMD EPYC).", "r²SCAN+rVV10 potentials and edges of a bulk crystal in our DFT code (8 atoms): 4 s on 16 vCPUs (AMD EPYC).", "HSE06 band edges of a bulk crystal in our DFT code (8 atoms): 6 s on 16 vCPUs (AMD EPYC).", "r²SCAN+rVV10 relaxation of a slab in our DFT code, 3 runs (20 to 68 atoms): 49 to 311 s each on 16 vCPUs (Intel Xeon).", "r²SCAN+rVV10 single point of a slab in our DFT code, 3 runs (20 to 68 atoms): 23 to 196 s each on 16 vCPUs (Intel Xeon)."]}